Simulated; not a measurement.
{"film": "amorphous In–Zn oxide (In:Zn = 2:1)", "defect": "an oxygen vacancy", "series": "Oxygen vacancies in amorphous In–Zn oxide (In:Zn = 2:1), from site to site", "method": "Plane-wave PAW DFT in our DFT code, at the one k-point (¼, ¼, ¼) and at the film's own fixed lattice. r²SCAN found the structures, with the middle of a smooth cutoff at 330 eV in the searches and then at 540 eV. HSE06, DD-PBE0 and HISS are single points at those structures, at 510 eV. DD-PBE0 has 1/ε∞ = 0.246 of exact exchange, by the film's calculated ε∞, and HISS is a double range-separated hybrid. An even number of electrons was relaxed without spin, and then tested for a lower magnetic state in r²SCAN, but in the hybrids only at saddles with a narrow gap. \"HSE06, relaxed\" is no single point, but has each structure converged again in HSE06. At each charge DFT relaxed starting structures about the site, and for a full shell that stayed there a learned potential proposed more. The lowest form at the site was taken, which needn't be the lowest in the cell. Where hops were searched, it then settled, step by step, into any lower minimum that it reaches with its electrons kept, either over less than 0.2 eV or, if that minimum is no hop away, by a way no higher than its lowest hop. Values are for the settled form unless they say otherwise. A vacancy lies at that O site of the perfect film which is left over when all O are matched to those by the least movement, so it can move while trapped electrons stay on some of the same metals. An ionised one often settles at another site, and its main level then includes that move. Annealing, which wasn't done, would let an ionised one find lower sites and the glass close up further about it, and so raise its levels. A hop moves an O or H by over 1.5 Å to another site, or changes what an H is bonded to. It keeps any trapped electrons at every minimum and saddle on its way, and in r²SCAN has a barrier back of at least 0.15 eV. Its barrier is r²SCAN's highest saddle over the start, with no zero-point energy or correction for images. Where it has several, those within 0.1 eV of that one were tested too, and some lower ones, as where its prefactor is large. Its rate adds the waiting time over any of them that lengthens the wait by a quarter or more in some method. An untested one may still be the slowest. A rate is along that one way, and counts no time in any minimum but the start. A hop's end may fall further. A single hop may be undone, so these aren't the activation energies of diffusion. Climbing-image nudged elastic bands (NEBs) ran towards the likeliest neighbouring minima. A saddle was sought at each hump, and any that converged was relaxed down both sides, until saddles, or NEBs with no hump, joined the two ends, or a few rounds had run. The lowest hops found are given, with each sort of end in turn. Rates are from harmonic transition-state theory with quantum modes and no thermal expansion, times Skodje and Truhlar's tunnelling factor for a parabolic barrier. A prefactor is one saddle's rate divided by exp(−barrier/kT), so it includes the zero-point energy, which the barrier leaves out. Every method's rate has r²SCAN's prefactor, in which any other mode within 15 cm⁻¹ of zero counts as 15. The modes are the whole cell's, at the lower cutoff. Structures and charges are r²SCAN's. In, Ga and Zn count as bonded to O within 2.65, 2.35 and 2.5 Å, and to H within 2.45, 2.2 and 2.25. A bond to O is broken or made if it passes that by 0.15 Å on both sides. Coordinates are in Å from the O, the vacant site, the H or the middle of two H.", "film's_making": "The film is modelled by 8 cubic, periodic and stoichiometric cells of 168 atoms, with no surface and no hydrogen of their own. A learned potential cooled each from a melt, at 30 K/ps from 1,900 to 700 K, at no pressure. Most compositions were cooled more slowly, but those like this one then tend to crystallise. r²SCAN relaxed the cells to zero pressure, though a cube keeps a shear stress of about 1 GPa, and aged them: it put a vacancy (neutral, and +2) or a proton at each O, or a hydride beside each metal atom, relaxed, undid that and relaxed again, and kept any form that was over 0.04 eV lower with no O–O or metal–metal bond. A wider search can still find lower ones. A sputtered or ALD film isn't made so, and its structure may differ.", "known_errors": "At 34 sites r²SCAN's search was repeated with twice the effort and another seed. Of their 50 lowest barriers, 37 stayed within 0.05 eV. The rest moved by a median of 24%, and three several-fold, mostly as the defect began in another form. At the full cutoff and with opposite finite differences, 12 hops' r²SCAN prefactors moved by 0.08 of a decade (root mean square; 20%), but the harmonic approximation itself wasn't tested. Converged again in cells eight times as large, in r²SCAN at the lower cutoff, 61 barriers moved by 0.10 eV (root mean square; 12% of their mean), and most where the defect rearranges the film widely. Nine more had saddles whose filled level lay over r²SCAN's conduction edge or within 0.3 eV of it, and at least four of those ionised. Even with their electrons kept at the defect, the nine fell by 25% on average (17% in HSE06 at those structures), and two by over 75%. At the same structures, 31 r²SCAN barriers differed in VASP by 0.05 eV (root mean square; 6%). Against the RPA at the same structures, 36 barriers of defects with H were on average 12% lower in r²SCAN, and 7 to 8% in HSE06 and DD-PBE0, while HISS's scattered by 12%. For 24 of bare vacancies, the root mean square difference was 5% in HSE06 and DD-PBE0, 10% in r²SCAN and 14% in HISS. ", "lab_check": "We found no measured barrier or rate that is known to be this defect's, so these values are unchecked. Models of films' anneals and transistors' drift that were built on like calculations have missed their tests against measurements.", "cell": {"atoms": "In48 Zn24 O96", "side_Å": 13.05, "film's_density_g/cm³": 6.48}, "site": "cell 1, site 95 (In3), an O that was chosen at random, apart from its cell's others", "charges": [{"charge": "+2", "start": {"vacant_O_site_in_the_perfect_film": {"its_metals_(and_how_many_O_each_has)": "In at 2.05 Å (4 O), In at 2.11 Å (6 O), In at 2.13 Å (5 O)", "Bader_charge_e": -1.29, "electron's_potential_energy_over_the_mean_at_O_eV": -0.11}}, "search": "12 relaxations at neighbouring places, 36 NEBs and 46 saddles", "hops": [{"hop": "the vacancy moves", "saddles_on_the_way": 1, "film's_change": {"furthest_move": "O by 1.64 Å", "move_over_0.5_Å": "2 O", "bonds_broken": "1 In–O", "bonds_made": "1 In–O"}, "saddle": {"its_unstable_mode_moves_most": "O", "moving_O's_metals": "In at 2.03 Å (5 O), In at 2.14 Å (5 O)", "atoms_within_3.5_Å_of_the_moving_O_xyz": "O 0.00 0.00 0.00; In 1.03 -0.84 1.53; In 1.12 1.82 0.09; O 0.21 1.73 -2.01; In 0.73 -0.34 -2.69; O 2.59 0.67 1.25; In -2.79 0.44 1.03; O -2.93 0.48 -1.06; O 0.23 2.61 1.82; O 0.30 -2.89 1.38; Zn -1.67 1.41 -2.38; O 0.58 -2.57 -2.18; O 2.70 -2.01 0.76", "imaginary_wavenumber_cm⁻¹": 134}, "end": {"metals_about_the_emptied_site": "In4"}, "end_over_the_start_eV": {"r²SCAN": -0.18, "HSE06": -0.14, "DD-PBE0": -0.14, "HISS": -0.04, "HSE06, relaxed": -0.14}, "barrier_eV": {"r²SCAN": 0.26, "HSE06": 0.3, "DD-PBE0": 0.3, "HISS": 0.4, "HSE06, relaxed": 0.3}, "barrier's_range_across_methods": {"eV": 0.14, "percent_of_their_mean": 46}, "zero-point_change_eV": -0.02, "rates": {"100 °C": {"prefactor_THz": 5.2, "log10_of_the_rate_per_second": {"r²SCAN": 9.3, "HSE06": 8.7, "DD-PBE0": 8.7, "HISS": 7.4, "HSE06, relaxed": 8.7}, "range_in_decades": 1.9}, "250 °C": {"prefactor_THz": 4.9, "log10_of_the_rate_per_second": {"r²SCAN": 10.2, "HSE06": 9.8, "DD-PBE0": 9.8, "HISS": 8.9, "HSE06, relaxed": 9.8}, "range_in_decades": 1.4}, "400 °C": {"prefactor_THz": 4.7, "log10_of_the_rate_per_second": {"r²SCAN": 10.8, "HSE06": 10.5, "DD-PBE0": 10.5, "HISS": 9.7, "HSE06, relaxed": 10.5}, "range_in_decades": 1.1}}}, {"hop": "the vacancy moves", "saddles_on_the_way": 5, "at_the_highest": "a rearrangement on the way", "film's_change": {"furthest_move": "O by 2.74 Å", "move_over_0.5_Å": "10 O, 1 Zn and 6 In", "bonds_broken": "11 In–O and 2 Zn–O", "bonds_made": "11 In–O and 2 Zn–O"}, "saddle": {"its_unstable_mode_moves_most": "O", "moving_O's_metals": "Zn at 1.89 Å (4 O), In at 2.09 Å (5 O), In at 2.13 Å (5 O)", "atoms_within_3.5_Å_of_the_moving_O_xyz": "O 0.00 0.00 0.00; Zn 0.31 -1.57 1.00; In -1.72 1.13 0.35; In 1.13 1.40 -1.13; O -0.24 2.69 0.04; O -2.58 -0.87 0.33; In -2.03 -1.14 -1.74; O -1.99 1.46 -1.69; O 0.90 -0.83 2.74; O 2.49 -0.11 -1.70; O 1.74 -2.55 0.17; O -0.07 -1.87 -2.55; In 2.45 0.35 2.03; O 2.50 2.00 0.61; In -0.55 0.67 3.27", "imaginary_wavenumber_cm⁻¹": 89}, "end": {"metals_about_the_emptied_site": "In3"}, "end_over_the_start_eV": {"r²SCAN": 0.12, "HSE06": 0.28, "DD-PBE0": 0.28, "HISS": 0.46, "HSE06, relaxed": 0.26}, "barrier_eV": {"r²SCAN": 0.76, "HSE06": 1.04, "DD-PBE0": 1.03, "HISS": 1.34, "HSE06, relaxed": 1.04}, "barrier's_range_across_methods": {"eV": 0.58, "percent_of_their_mean": 56}, "zero-point_change_eV": -0.13, "other_saddles_that_slow_it": [{"over_r²SCAN's_highest_eV": {"r²SCAN": -0.06, "HSE06": -0.11, "DD-PBE0": -0.1, "HISS": -0.16}, "imaginary_wavenumber_cm⁻¹": 112, "zero-point_change_eV": -0.1, "prefactor_THz": {"100 °C": 5100.0, "250 °C": 3900.0, "400 °C": 3400.0}}, {"over_r²SCAN's_highest_eV": {"r²SCAN": -0.11, "HSE06": -0.18, "DD-PBE0": -0.17, "HISS": -0.26}, "imaginary_wavenumber_cm⁻¹": 87, "zero-point_change_eV": -0.09, "prefactor_THz": {"100 °C": 1900.0, "250 °C": 1500.0, "400 °C": 1300.0}}, {"over_r²SCAN's_highest_eV": {"r²SCAN": -0.13, "HSE06": -0.16, "DD-PBE0": -0.16, "HISS": -0.2}, "imaginary_wavenumber_cm⁻¹": 68, "zero-point_change_eV": -0.11, "prefactor_THz": {"100 °C": 2700.0, "250 °C": 1900.0, "400 °C": 1600.0}}, {"over_r²SCAN's_highest_eV": {"r²SCAN": -0.15, "HSE06": -0.3, "DD-PBE0": -0.3, "HISS": -0.48}, "imaginary_wavenumber_cm⁻¹": 60, "zero-point_change_eV": -0.06, "prefactor_THz": {"100 °C": 860.0, "250 °C": 760.0, "400 °C": 720.0}}], "rates": {"100 °C": {"prefactor_THz": 13000.0, "log10_of_the_rate_per_second": {"r²SCAN": 5.6, "HSE06": 2.0, "DD-PBE0": 2.1, "HISS": -2.0, "HSE06, relaxed": 2.0}, "range_in_decades": 7.6}, "250 °C": {"prefactor_THz": 7900.0, "log10_of_the_rate_per_second": {"r²SCAN": 8.2, "HSE06": 5.7, "DD-PBE0": 5.8, "HISS": 2.9, "HSE06, relaxed": 5.7}, "range_in_decades": 5.3}, "400 °C": {"prefactor_THz": 6400.0, "log10_of_the_rate_per_second": {"r²SCAN": 9.6, "HSE06": 7.8, "DD-PBE0": 7.8, "HISS": 5.7, "HSE06, relaxed": 7.8}, "range_in_decades": 3.9}}, "notes": ["Its prefactor is unusually large, as the modes are much softer at the saddle. The harmonic rate may be too high.", "Its rates count the other saddles given too, while the barrier and the prefactor beside them are those of r²SCAN's highest alone. A height over it is from single points at both saddles, as the search left them, with spin tested only at a narrow gap. Relaxed HSE06 takes HSE06's."]}, {"hop": "the vacancy moves", "saddles_on_the_way": 1, "film's_change": {"furthest_move": "O by 2.10 Å", "move_over_0.5_Å": "6 O, 1 Zn and 3 In", "bonds_broken": "6 In–O and 2 Zn–O", "bonds_made": "9 In–O and 1 Zn–O"}, "saddle": {"its_unstable_mode_moves_most": "O", "moving_O's_metals": "In at 2.02 Å (4 O), In at 2.06 Å (5 O), In at 2.56 Å (6 O)", "atoms_within_3.5_Å_of_the_moving_O_xyz": "O 0.00 0.00 0.00; In -0.73 1.82 -0.50; In 0.46 -1.94 -0.50; In -2.00 -0.51 1.52; O -0.66 0.70 2.52; O 0.45 -2.17 1.66; O -2.55 1.25 0.36; O 2.52 -1.63 -0.20; In 1.15 -0.20 2.87; O 0.11 -1.77 -2.60; In 3.14 0.47 -0.02; O -0.68 1.76 -2.58", "imaginary_wavenumber_cm⁻¹": 150}, "end": {"metals_about_the_emptied_site": "In4"}, "end_over_the_start_eV": {"r²SCAN": -0.82, "HSE06": -0.72, "DD-PBE0": -0.73, "HISS": -0.62, "HSE06, relaxed": -0.75}, "barrier_eV": {"r²SCAN": 0.76, "HSE06": 0.89, "DD-PBE0": 0.89, "HISS": 1.02, "HSE06, relaxed": 0.89}, "barrier's_range_across_methods": {"eV": 0.26, "percent_of_their_mean": 29}, "zero-point_change_eV": -0.06, "rates": {"100 °C": {"prefactor_THz": 610.0, "log10_of_the_rate_per_second": {"r²SCAN": 4.5, "HSE06": 2.7, "DD-PBE0": 2.7, "HISS": 1.0, "HSE06, relaxed": 2.8}, "range_in_decades": 3.5}, "250 °C": {"prefactor_THz": 540.0, "log10_of_the_rate_per_second": {"r²SCAN": 7.4, "HSE06": 6.1, "DD-PBE0": 6.1, "HISS": 4.9, "HSE06, relaxed": 6.2}, "range_in_decades": 2.5}, "400 °C": {"prefactor_THz": 510.0, "log10_of_the_rate_per_second": {"r²SCAN": 9.0, "HSE06": 8.0, "DD-PBE0": 8.0, "HISS": 7.1, "HSE06, relaxed": 8.1}, "range_in_decades": 1.9}}}]}, {"charge": "0", "start": {"vacant_O_site_in_the_perfect_film": {"its_metals_(and_how_many_O_each_has)": "In at 2.05 Å (4 O), In at 2.11 Å (6 O), In at 2.13 Å (5 O)", "Bader_charge_e": -1.29, "electron's_potential_energy_over_the_mean_at_O_eV": -0.11}, "trapped_electrons": {"of_the_highest_filled_level": "In with 3 O has 22% (and gains 0.61 e), In with 5 O has 17% (and gains 0.49 e)", "closest_of_those_metals": "In–In at 3.33 Å, against 3.99 in the perfect film"}}, "search": "13 relaxations at neighbouring places, 18 NEBs and 21 saddles", "ionising": "It can give electrons to the conduction band. In r²SCAN the lowest such way found has its top 0.54 eV over the start. That is only an upper bound, and has no rate, since the band lies well over its true edge at this k-point. That way is lower than any hop that was found at this charge, so in r²SCAN it would probably ionise first.", "hops": [{"hop": "the vacancy moves", "saddles_on_the_way": 2, "film's_change": {"furthest_move": "O by 2.57 Å", "move_over_0.5_Å": "1 O", "bonds_broken": "1 In–O and 1 Zn–O", "bonds_made": "2 In–O and 1 Zn–O"}, "saddle": {"its_unstable_mode_moves_most": "O", "moving_O's_metals": "In at 2.17 Å (4 O), In at 2.23 Å (6 O), In at 2.27 Å (4 O)", "atoms_within_3.5_Å_of_the_moving_O_xyz": "O 0.00 0.00 0.00; In 1.50 1.06 -1.16; In 1.36 -1.76 0.12; In -2.19 -0.59 -0.19; In 0.55 0.70 2.52; Zn -0.88 2.67 -0.21; O 1.00 -1.38 2.26; O -2.47 1.47 -0.37; O 2.92 -0.28 -0.36; O 0.65 0.56 -3.17; O 2.34 1.47 1.78; O -1.48 1.07 2.82; O -2.42 -0.81 -2.31; O 1.78 -2.18 -1.98", "imaginary_wavenumber_cm⁻¹": 141}, "end": {"trapped_electrons": {"of_the_highest_filled_level": "Zn with 3 O has 20% (and gains 0.49 e), In with 4 O has 16% (and gains 0.51 e)", "closest_of_those_metals": "Zn–In at 2.63 Å, against 3.23 in the perfect film"}, "metals_about_the_emptied_site": "In2Zn"}, "end_over_the_start_eV": {"r²SCAN": -0.16, "HSE06": -0.15, "DD-PBE0": -0.15, "HISS": -0.21, "HSE06, relaxed": -0.13}, "barrier_eV": {"r²SCAN": 1.03, "HSE06": 1.24, "DD-PBE0": 1.28, "HISS": 1.52, "HSE06, relaxed": 1.22}, "barrier's_range_across_methods": {"eV": 0.49, "percent_of_their_mean": 39}, "zero-point_change_eV": -0.05, "rates": {"100 °C": {"prefactor_THz": 78.0, "log10_of_the_rate_per_second": {"HSE06": -2.8, "DD-PBE0": -3.3, "HISS": -6.6, "HSE06, relaxed": -2.6}, "range_in_decades": 4.1}, "250 °C": {"prefactor_THz": 69.0, "log10_of_the_rate_per_second": {"HSE06": 1.9, "DD-PBE0": 1.5, "HISS": -0.8, "HSE06, relaxed": 2.1}, "range_in_decades": 2.9}, "400 °C": {"prefactor_THz": 65.0, "log10_of_the_rate_per_second": {"HSE06": 4.6, "DD-PBE0": 4.3, "HISS": 2.4, "HSE06, relaxed": 4.7}, "range_in_decades": 2.3}}, "notes": ["At the saddle, in r²SCAN, the highest filled level lies over the conduction edge or within 0.3 eV of it, so in a larger cell the band may take its electrons.", "At the saddle, in DD-PBE0 and HISS, two electrons are unpaired, though the structure was found without spin."]}]}], "note_on_the_runs": "A run of rough relaxations has up to four, with the time of all and the steps of the longest.", "run_times": ["rough r²SCAN relaxations of a search, in our DFT code, 7 runs (167 atoms): 181 to 689 s each on 4 vCPUs (AMD EPYC).", "rough r²SCAN bands, with their saddles and descents, in our DFT code, 54 runs (167 atoms): 68 to 1,182 s each on 8 vCPUs (AMD EPYC, Intel Xeon).", "r²SCAN saddle search and single point, in our DFT code, 5 runs (167 atoms): 182 to 344 s each on 8 vCPUs (AMD EPYC).", "single points in HSE06, DD-PBE0, HISS, with the search for lower states, in our DFT code, 8 runs (167 atoms): 38 to 232 s each on one H200.", "HSE06 saddle search and single point, in our DFT code, 4 runs (167 atoms): 28 to 43 s each on one H200.", "r²SCAN relaxation and single point, in our DFT code, 4 runs (167 atoms): 150 to 186 s each on 8 vCPUs (AMD EPYC).", "HSE06 relaxation and single point, in our DFT code, 4 runs (167 atoms): 20 to 24 s each on one H200.", "the whole cell's rough r²SCAN force constants, by finite differences, in our DFT code, 6 runs (167 atoms): 144 to 211 s each on one H200.", "the whole cell's rough r²SCAN force constants, by finite differences, in our DFT code, 4 runs (167 atoms): 159 to 238 s each on one H100.", "single points in r²SCAN, HSE06, DD-PBE0, HISS, with the search for lower states, in our DFT code, 5 runs (167 atoms): 39 to 40 s each on one H100."]}